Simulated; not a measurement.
{"series": "Mg clusters on TiN(111), with a full layer of F in the places of the next N", "what_changes": "the number of atoms", "about": "These values are gathered from the members' own records, and the series may have further members that aren't given here. A pair of members is compared in the methods that have both. The methods disagree on it if two put it in opposite orders, each by more than any stated margin, and it's otherwise too close to tell if one is within that margin. Signs are counted likewise. A percentage is null where the mean size is within the margin. Agreement between methods doesn't show that they're right.", "quantities": [{"quantity": "heaped less flat, for the whole cluster (positive if flat is lower), in eV", "methods_and_checks": ["Slab DFT in our DFT code, on the lowest flat and heaped clusters that a search with learned potentials and DFT found. Each semilocal method relaxed those, and any hybrid's or VASP's values are single points. A positive binding is a gain. One that breaks or much stretches a bond of the slab counts as reacted, and is used only where no other was found, or where most clusters react. A cluster is heaped if an atom sits on top of others, or stands over 1.2 Å above one and clearly further from the slab, so an upright one counts. Any other is called flat, and can be tilted, puckered or even three-dimensional. Either may be a saddle. This method missed our own marks against measurements. In r²SCAN+rVV10, dimers' binding on metals had a median error of 47% (0.09 eV; always guessing the measured median gives 34%), too strong in 6 of 14, with the right sign in 10 of 11 changes over 0.1 eV. Lone atoms' binding, nearly all on metals, had a median error of 26% (0.53 eV; always guessing the measured median gives 15%), too strong in 21 of 26, with the right sign in 48 of 62 changes over 0.1 eV. Whether the flat cluster of six is the lower gave the observed wetting in 50 of 59 pairs, and wrongly said 'wets' in 9 and 'does not wet' in 0, while guessing that metals alone are wetted gets 50. No nitride, silica or passivated face was among these. The search can miss a form's lowest cluster, and the slab, its mesh or a sheet's cell can be too small. A search of twice the effort from another seed, on 25 random pairs whose surface mostly stays intact, ended over 0.1 eV lower for 8 of 129 structures and as much higher for 1 (by at most 1.2 eV, or 11% of that one's binding against free atoms). It found 6 forms that the first hadn't, and missed 3. With a denser mesh (and a metal one layer thicker) or a wider sheet, the binding per atom of 12 clusters of four against free atoms moved by at most 0.09 eV (2%). Heaped less flat moved by at most 0.11 eV (10% of its mean size), but for one case whose new search missed the lowest heap, by 2.0 eV."], "members": [{"member": "2 atoms", "note": "In RPBE a structure is from another search.", "r²SCAN+rVV10": -0.07, "RPBE": -0.16, "PBEsol": -0.02}, {"member": "3 atoms", "note": "In RPBE a structure is from another search.", "r²SCAN+rVV10": -0.16, "RPBE": -0.19, "PBEsol": -0.11}, {"member": "4 atoms", "note": "A reacted structure lies 0.4 eV lower in r²SCAN+rVV10. In RPBE a structure is from another search. Its own record lists doubts.", "r²SCAN+rVV10": -0.03, "PBEsol": 0.02}], "agreement": {"margin": 0.05, "all methods": {"on_each_member's_sign": {"agree": 1, "disagree": 0, "too_close_to_tell": 2}, "on_each_pair's_order": {"agree": 1, "disagree": 0, "too_close_to_tell": 2}}, "PBEsol against r²SCAN+rVV10": {"on_each_member's_sign": {"agree": 1, "disagree": 0, "too_close_to_tell": 2}, "on_each_pair's_order": {"agree": 2, "disagree": 0, "too_close_to_tell": 1}, "mean_difference": 0.05, "mean_absolute_difference_as_percent_of_the_mean_size": 57.7, "mean_absolute_difference_in_changes_between_members_as_percent_of_their_mean_size": 0.0}, "RPBE against r²SCAN+rVV10": {"on_each_member's_sign": {"agree": 2, "disagree": 0}, "on_each_pair's_order": {"agree": 0, "disagree": 0, "too_close_to_tell": 1}, "mean_difference": -0.06, "mean_absolute_difference_as_percent_of_the_mean_size": 52.2, "mean_absolute_difference_in_changes_between_members_as_percent_of_their_mean_size": 66.7}}}, {"quantity": "binding of the last atom, against a lone adatom, in eV", "methods_and_checks": ["Slab DFT in our DFT code, on the lowest flat and heaped clusters that a search with learned potentials and DFT found. Each semilocal method relaxed those, and any hybrid's or VASP's values are single points. A positive binding is a gain. One that breaks or much stretches a bond of the slab counts as reacted, and is used only where no other was found, or where most clusters react. A cluster is heaped if an atom sits on top of others, or stands over 1.2 Å above one and clearly further from the slab, so an upright one counts. Any other is called flat, and can be tilted, puckered or even three-dimensional. Either may be a saddle. This method missed our own marks against measurements. In r²SCAN+rVV10, dimers' binding on metals had a median error of 47% (0.09 eV; always guessing the measured median gives 34%), too strong in 6 of 14, with the right sign in 10 of 11 changes over 0.1 eV. Lone atoms' binding, nearly all on metals, had a median error of 26% (0.53 eV; always guessing the measured median gives 15%), too strong in 21 of 26, with the right sign in 48 of 62 changes over 0.1 eV. Whether the flat cluster of six is the lower gave the observed wetting in 50 of 59 pairs, and wrongly said 'wets' in 9 and 'does not wet' in 0, while guessing that metals alone are wetted gets 50. No nitride, silica or passivated face was among these. The search can miss a form's lowest cluster, and the slab, its mesh or a sheet's cell can be too small. A search of twice the effort from another seed, on 25 random pairs whose surface mostly stays intact, ended over 0.1 eV lower for 8 of 129 structures and as much higher for 1 (by at most 1.2 eV, or 11% of that one's binding against free atoms). It found 6 forms that the first hadn't, and missed 3. With a denser mesh (and a metal one layer thicker) or a wider sheet, the binding per atom of 12 clusters of four against free atoms moved by at most 0.09 eV (2%). Heaped less flat moved by at most 0.11 eV (10% of its mean size), but for one case whose new search missed the lowest heap, by 2.0 eV."], "members": [{"member": "2 atoms", "note": "In RPBE a structure is from another search.", "r²SCAN+rVV10": 0.49, "RPBE": 0.39, "PBEsol": 0.62}, {"member": "3 atoms", "note": "In RPBE a structure is from another search.", "r²SCAN+rVV10": 0.79, "RPBE": 0.52, "PBEsol": 0.87}, {"member": "4 atoms", "note": "A reacted structure lies 0.4 eV lower in r²SCAN+rVV10. In RPBE a structure is from another search. Its own record lists doubts.", "r²SCAN+rVV10": 0.6, "RPBE": 0.37, "PBEsol": 0.61}], "agreement": {"margin": 0.05, "all methods": {"on_each_member's_sign": {"agree": 3, "disagree": 0}, "on_each_pair's_order": {"agree": 2, "disagree": 0, "too_close_to_tell": 1}}, "RPBE against r²SCAN+rVV10": {"on_each_member's_sign": {"agree": 3, "disagree": 0}, "on_each_pair's_order": {"agree": 2, "disagree": 0, "too_close_to_tell": 1}, "mean_difference": -0.2, "mean_absolute_difference_as_percent_of_the_mean_size": 31.9, "mean_absolute_difference_in_changes_between_members_as_percent_of_their_mean_size": 56.7}, "PBEsol against r²SCAN+rVV10": {"on_each_member's_sign": {"agree": 3, "disagree": 0}, "on_each_pair's_order": {"agree": 2, "disagree": 0, "too_close_to_tell": 1}, "mean_difference": 0.0733, "mean_absolute_difference_as_percent_of_the_mean_size": 11.7, "mean_absolute_difference_in_changes_between_members_as_percent_of_their_mean_size": 40.0}}}, {"quantity": "energy per atom over the bulk metal, in eV", "methods_and_checks": ["Slab DFT in our DFT code, on the lowest flat and heaped clusters that a search with learned potentials and DFT found. Each semilocal method relaxed those, and any hybrid's or VASP's values are single points. A positive binding is a gain. One that breaks or much stretches a bond of the slab counts as reacted, and is used only where no other was found, or where most clusters react. A cluster is heaped if an atom sits on top of others, or stands over 1.2 Å above one and clearly further from the slab, so an upright one counts. Any other is called flat, and can be tilted, puckered or even three-dimensional. Either may be a saddle. This method missed our own marks against measurements. In r²SCAN+rVV10, dimers' binding on metals had a median error of 47% (0.09 eV; always guessing the measured median gives 34%), too strong in 6 of 14, with the right sign in 10 of 11 changes over 0.1 eV. Lone atoms' binding, nearly all on metals, had a median error of 26% (0.53 eV; always guessing the measured median gives 15%), too strong in 21 of 26, with the right sign in 48 of 62 changes over 0.1 eV. Whether the flat cluster of six is the lower gave the observed wetting in 50 of 59 pairs, and wrongly said 'wets' in 9 and 'does not wet' in 0, while guessing that metals alone are wetted gets 50. No nitride, silica or passivated face was among these. The search can miss a form's lowest cluster, and the slab, its mesh or a sheet's cell can be too small. A search of twice the effort from another seed, on 25 random pairs whose surface mostly stays intact, ended over 0.1 eV lower for 8 of 129 structures and as much higher for 1 (by at most 1.2 eV, or 11% of that one's binding against free atoms). It found 6 forms that the first hadn't, and missed 3. With a denser mesh (and a metal one layer thicker) or a wider sheet, the binding per atom of 12 clusters of four against free atoms moved by at most 0.09 eV (2%). Heaped less flat moved by at most 0.11 eV (10% of its mean size), but for one case whose new search missed the lowest heap, by 2.0 eV."], "members": [{"member": "2 atoms", "note": "In RPBE a structure is from another search.", "r²SCAN+rVV10": 1.37, "RPBE": 1.11, "PBEsol": 1.39}, {"member": "3 atoms", "note": "In RPBE a structure is from another search.", "r²SCAN+rVV10": 1.19, "RPBE": 1.01, "PBEsol": 1.21}, {"member": "4 atoms", "note": "A reacted structure lies 0.4 eV lower in r²SCAN+rVV10. In RPBE a structure is from another search. Its own record lists doubts.", "r²SCAN+rVV10": 1.15, "RPBE": 0.99, "PBEsol": 1.18}], "agreement": {"margin": 0.04, "all methods": {"on_each_member's_sign": {"agree": 3, "disagree": 0}, "on_each_pair's_order": {"agree": 2, "disagree": 0, "too_close_to_tell": 1}}, "RPBE against r²SCAN+rVV10": {"on_each_member's_sign": {"agree": 3, "disagree": 0}, "on_each_pair's_order": {"agree": 2, "disagree": 0, "too_close_to_tell": 1}, "mean_difference": -0.2, "mean_absolute_difference_as_percent_of_the_mean_size": 16.2, "mean_absolute_difference_in_changes_between_members_as_percent_of_their_mean_size": 45.5}, "PBEsol against r²SCAN+rVV10": {"on_each_member's_sign": {"agree": 3, "disagree": 0}, "on_each_pair's_order": {"agree": 2, "disagree": 0, "too_close_to_tell": 1}, "mean_difference": 0.0233, "mean_absolute_difference_as_percent_of_the_mean_size": 1.9, "mean_absolute_difference_in_changes_between_members_as_percent_of_their_mean_size": 4.5}}}]}